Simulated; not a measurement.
{"series": "Adsorption of Si2Cl6 on monoclinic HfO₂(001)", "what_changes": "how the surface is ended", "about": "These values are gathered from the members' own records, and the series may have further members that aren't given here. A pair of members is compared in the methods that have both. The methods disagree on it if two put it in opposite orders, each by more than any stated margin, and it's otherwise too close to tell if one is within that margin. Signs are counted likewise. A percentage is null where the mean size is within the margin. Agreement between methods doesn't show that they're right.", "quantities": [{"quantity": "adsorption energy, in eV", "methods_and_checks": ["Plane-wave PAW DFT, with one adsorbate in a periodic slab's cell. A learned potential proposed the poses, r²SCAN+rVV10 relaxed the best, and the other functionals took its lowest structure, which they relaxed again on metals and left as it was elsewhere, so another form may be lower in them. Each value is for the lowest structure found in which the adsorbate stays whole, counted from the clean slab and the free adsorbate, and is negative for binding. A member that reacted in every start, or in effect in its lowest structure, is missing. Reactions weren't searched for and no barrier was calculated, so a member with no remark on a lower product may be only metastable too. Members can also differ in their cell, as each one's coverage shows, and unlike surfaces in their slab's thickness and in how fully they're ended."], "members": [{"member": "bare monoclinic HfO₂(001)", "note": "0.9 per nm²; Cl bonded to the surface's Hf at 2.60 Å; counted from a metastable form of the clean slab; the search also met a lower product of a reaction, at -5.07 eV in r²SCAN+rVV10; its class is unchecked against measurements", "r²SCAN+rVV10": -3.06, "rev-vdW-DF2": -2.45, "RPBE-D3": -1.74, "HSE06-D3": -3.4, "ωB97M-V": -3.33}, {"member": "fluorinated monoclinic HfO₂(001), with 7.6 bridging F per nm²", "note": "0.9 per nm²; Cl bonded to the surface's Hf at 2.52 Å, with 1 Si–Cl bond much stretched; counted from a metastable form of the clean slab; its class is unchecked against measurements; its own record has a doubt", "r²SCAN+rVV10": -2.06, "rev-vdW-DF2": -1.64, "RPBE-D3": -1.31, "HSE06-D3": -2.26, "ωB97M-V": -2.27}, {"member": "aminated monoclinic HfO₂(001), with 3.8 bridging NH₂ and 3.8 bridging OH per nm²", "note": "0.9 per nm²; Si bonded to the surface's O at 1.67 Å, hydrogen-bonded; counted from a metastable form of the clean slab; its class is unchecked against measurements", "r²SCAN+rVV10": -1.67, "rev-vdW-DF2": -1.31, "RPBE-D3": -1.16, "HSE06-D3": -1.99, "ωB97M-V": -1.87}, {"member": "hydroxylated monoclinic HfO₂(001), with 7.6 bridging OH per nm²", "note": "0.9 per nm²; Si bonded to the surface's O at 1.65 Å, hydrogen-bonded, with 1 Si–Cl bond much stretched; its class is unchecked against measurements; its own record has a doubt", "r²SCAN+rVV10": -2.19, "rev-vdW-DF2": -1.8, "RPBE-D3": -1.52, "HSE06-D3": -2.46, "ωB97M-V": -2.4}], "agreement": {"margin": 0.05, "all methods": {"on_each_member's_sign": {"agree": 4, "disagree": 0}, "on_each_pair's_order": {"agree": 6, "disagree": 0}}, "rev-vdW-DF2 against r²SCAN+rVV10": {"on_each_member's_sign": {"agree": 4, "disagree": 0}, "on_each_pair's_order": {"agree": 6, "disagree": 0}, "mean_difference": 0.445, "mean_absolute_difference_as_percent_of_the_mean_size": 19.8, "mean_absolute_difference_in_changes_between_members_as_percent_of_their_mean_size": 18.1}, "RPBE-D3 against r²SCAN+rVV10": {"on_each_member's_sign": {"agree": 4, "disagree": 0}, "on_each_pair's_order": {"agree": 6, "disagree": 0}, "mean_difference": 0.812, "mean_absolute_difference_as_percent_of_the_mean_size": 36.2, "mean_absolute_difference_in_changes_between_members_as_percent_of_their_mean_size": 58.4}, "HSE06-D3 against r²SCAN+rVV10": {"on_each_member's_sign": {"agree": 4, "disagree": 0}, "on_each_pair's_order": {"agree": 6, "disagree": 0}, "mean_difference": -0.282, "mean_absolute_difference_as_percent_of_the_mean_size": 12.6, "mean_absolute_difference_in_changes_between_members_as_percent_of_their_mean_size": 10.9}, "ωB97M-V against r²SCAN+rVV10": {"on_each_member's_sign": {"agree": 4, "disagree": 0}, "on_each_pair's_order": {"agree": 6, "disagree": 0}, "mean_difference": -0.223, "mean_absolute_difference_as_percent_of_the_mean_size": 9.9, "mean_absolute_difference_in_changes_between_members_as_percent_of_their_mean_size": 4.9}}}]}